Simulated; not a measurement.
{"subject": "a clean grain boundary", "material": "IrAl (CsCl type)", "boundary": "Σ77 (8-23)[11-2] symmetric tilt boundary", "method": "Plane-wave PAW DFT in our DFT code, at 0 K, without vibrations or spin–orbit coupling. The cell is a periodic bicrystal of 148 atoms, with two equivalent boundaries about 13 Å apart. r²SCAN relaxed its atoms (to 0.01 eV/Å, from a shaken start in place of the program's test for saddles) and its third vector, with the other two held at r²SCAN's bulk lattice. The boundary's energy is the bicrystal's excess over the perfect crystal, on the same k-points in the plane. The work of separation is the energy to part one boundary into two faces in the same repeat, so it has no plastic work and no larger reconstruction. The faces are as the cut leaves them, and may keep part of the boundary. r²SCAN relaxed the faces on a coarser mesh, and their energy is on the bicrystal's. The values in PBEsol and RPBE are single points on r²SCAN's structures, scaled evenly to each method's own bulk volume. The bicrystal's mesh has 44 k-points, a Gaussian smearing of 0.15 eV is extrapolated to none, and the smooth cutoff's middle is 570 eV in r²SCAN, 450 eV in PBEsol and 450 eV in RPBE. The search for lower electronic states was on for these energies.", "search": "Potentials only proposed the structures. 1,598 trials, many with annealing, varied the grains' slide and the boundary's number of atoms, in one coincidence cell alone, at the crystal's own composition. Most ran on the learned potential NEP89, and the learned potential PET-MAD ranked the best. The first two searches, which were independent, ended on the same energy. r²SCAN relaxed 3 candidates, and this is the lowest that ended soundly, or the simplest within 0.003 J/m² plus 0.7% of it. The cut is the weakest that the potential found among 126 flat and wavy ones, with the two weakest compared in r²SCAN.", "lab_check": "Our energies of conducting compounds' boundaries have no lab check, as we found no usable measurement.", "our_tests": "These are of samples from all our crystals. Of 62 boundaries searched again, about three times as long and from other seeds, 4 fell by 3 to 5% in energy and no other by over 1%. In 30, grains 1.7 times as thick changed the energy by 1.3% on average (at most 6.5%), and the excess volume by 0.03 Å (10% of its mean). Relaxing 13 again, with no symmetry and the program's own tolerances and test for saddles, left 12 within 0.5%, while one grain of the other transformed. On six, VASP's r²SCAN was within 3% of our DFT code's in the work of separation, and in the energy within 4%, or 0.003 J/m² for a twin of 0.02.", "doubts": ["Its work of separation is an upper bound, as a larger repeat or a further search may find a weaker cut."], "geometry": {"relation": "The upper grain is the lower one turned by 180° about the boundary's normal.", "disorientation_deg": 48.5, "lower_grain's_directions": {"x": "[11-2]", "y": "[1 19 10]"}, "r²SCAN_lattice_constants_A": [2.994, 2.994, 2.994], "in_series": ["symmetric tilt about [11-2], at 72.6° (the tilt angle, which is 0° on (1-10))"]}, "boundary_energy_J_m2": {"r²SCAN": 1.596, "PBEsol": 1.559, "RPBE": 1.361}, "work_of_separation_J_m2": {"r²SCAN": 3.46, "PBEsol": 3.66, "RPBE": 2.85}, "agreement": "The methods agree on the sign of the boundary's energy, and span 15% of r²SCAN's value. The methods agree on the sign of the work of separation, and span 23% of r²SCAN's value.", "r²SCAN_form": {"about": "A bond joins unlike atoms within 3.24 Å, so any between like atoms go uncounted. An atom is disturbed if its nearest shells, of twelve or more atoms, lie, as a root mean square, over a tenth of the shortest bond from their places in either grain. A hole's radius is the distance from its middle to the nearest nucleus. Counts are for one boundary.", "excess_volume_A3_per_A2": 0.54, "repeat_in_coincidence_cells": 1, "repeat's_area_A2": 78.6, "the_boundary's_plane_is": "no mirror or glide plane", "disturbed_atoms_per_nm2": 36.9, "net_bonds_missing_per_nm2": 16.5, "bonds_cut_in_separation_per_nm2": 28.0, "shortest_distances_A": {"bicrystal": {"Al–Al": 2.54, "Al–Ir": 2.4, "Ir–Ir": 2.47}, "bulk": {"Al–Al": 2.99, "Al–Ir": 2.59, "Ir–Ir": 2.99}}, "roomiest_hole's_radius_A": {"bicrystal": 2.26, "bulk": 1.67}}, "r²SCAN_sites": {"about": "The 12 most disturbed of the boundary's unlike sites, and then the bulk's.", "columns": ["element", "height_over_the_boundary_A", "in_each_repeat", "bonds", "shortest_bond_A", "mean_bond_A", "voronoi_volume_A3", "bader_charge_e"], "rows": [["Al", 0.16, 1, 7, 2.42, 2.54, 13.3, 2.24], ["Al", 0.17, 1, 7, 2.56, 2.63, 15.2, 2.17], ["Ir", 0.17, 1, 7, 2.51, 2.56, 14.1, -3.15], ["Ir", 0.19, 1, 8, 2.57, 2.66, 15.0, -2.68], ["Al", 0.15, 1, 9, 2.57, 2.82, 16.5, 2.11], ["Ir", 0.57, 1, 7, 2.52, 2.73, 16.6, -1.95], ["Al", 0.76, 1, 6, 2.57, 2.76, 17.8, 2.09], ["Al", -1.1, 1, 6, 2.45, 2.63, 14.5, 2.08], ["Ir", 1.41, 1, 6, 2.4, 2.56, 13.8, -2.01], ["Ir", -1.06, 1, 6, 2.4, 2.57, 13.8, -1.94], ["Al", 1.44, 1, 6, 2.47, 2.58, 14.1, 2.13], ["Ir", -1.13, 1, 7, 2.5, 2.66, 14.7, -2.13], ["Ir", "bulk", null, 8, 2.59, 2.59, 13.4, -2.33], ["Al", "bulk", null, 8, 2.59, 2.59, 13.4, 2.33]]}, "r²SCAN_other_forms": [{"repeat_in_coincidence_cells": 1, "boundary_energy_J_m2": 1.611, "excess_volume_A3_per_A2": 0.52}, {"repeat_in_coincidence_cells": 1, "boundary_energy_J_m2": 1.65, "excess_volume_A3_per_A2": 0.5}], "r²SCAN_structure": {"about": "The relaxed bicrystal, in Cartesian Å. One boundary lies at z = 13.16, and the other at about 0.", "cell": [[7.333, 0.0, 0.0], [-1.222, 10.724, 0.0], [0.0, 0.0, 26.315]], "atoms": ["Al 1.81 7.72 0.15", "Al 2.95 10.28 0.16", "Al 2.87 3.67 0.17", "Ir -0.68 7.05 0.17", "Ir 6.65 0.32 0.19", "Ir 5.39 4.26 0.57", "Al 1.73 1.00 0.76", "Ir 4.18 8.37 1.41", "Al 0.48 5.07 1.44", "Ir 4.16 1.71 1.52", "Al -0.68 9.14 1.58", "Al 6.67 2.43 1.72", "Ir 2.95 5.77 1.73", "Ir 1.72 9.79 2.23", "Al 5.41 6.36 2.25", "Ir 1.74 3.09 2.44", "Al 4.24 10.52 2.66", "Ir 0.54 7.18 2.85", "Al 4.22 3.83 2.89", "Ir 0.54 0.49 3.12", "Al 2.95 7.82 3.40", "Ir 6.65 4.48 3.53", "Al 3.00 1.16 3.68", "Ir 5.46 8.55 3.93", "Al 1.80 5.20 3.96", "Ir 5.45 1.87 4.17", "Al 0.54 9.25 4.39", "Ir 4.23 5.88 4.52", "Al 0.57 2.55 4.67", "Ir 3.01 9.94 4.94", "Al -0.65 6.60 5.03", "Ir 3.02 3.26 5.22", "Al 5.46 10.64 5.38", "Ir 1.79 7.28 5.57", "Al 5.46 3.94 5.73", "Ir 1.79 0.61 5.89", "Al 4.25 7.99 6.10", "Ir 0.59 4.65 6.24", "Al 4.26 1.31 6.40", "Ir -0.63 8.69 6.62", "Al 3.04 5.35 6.76", "Ir 6.70 2.00 6.90", "Al 1.81 9.37 7.14", "Ir 5.47 6.04 7.24", "Al 1.82 2.70 7.43", "Ir 4.27 10.08 7.64", "Al 0.61 6.75 7.77", "Ir 4.28 3.41 7.94", "Al 0.60 0.03 8.19", "Ir 3.05 7.43 8.30", "Al 6.72 4.10 8.47", "Ir 3.05 0.74 8.59", "Al 5.50 8.14 8.85", "Ir 1.85 4.82 8.98", "Al 5.54 1.44 9.13", "Ir 0.63 8.80 9.35", "Al 4.28 5.51 9.55", "Ir 0.61 2.15 9.59", "Al 3.08 9.51 9.90", "Ir -0.57 6.20 9.93", "Al 3.12 2.88 10.11", "Ir 5.52 10.20 10.41", "Ir 5.54 3.53 10.67", "Al 1.82 6.85 10.67", "Al 1.82 0.15 10.87", "Ir 4.35 7.55 11.07", "Al 0.67 4.35 11.24", "Ir 4.33 0.95 11.26", "Ir 3.13 4.93 11.81", "Al -0.59 8.25 11.83", "Al 6.72 1.52 11.95", "Ir 1.89 8.95 12.03", "Al 5.69 5.65 12.06", "Ir 1.88 2.32 12.10", "Al 4.30 3.01 13.31", "Al 3.16 0.44 13.32", "Al 3.24 7.06 13.32", "Ir 6.79 3.67 13.33", "Ir -0.54 10.41 13.35", "Ir 0.72 6.46 13.73", "Al 4.38 9.73 13.92", "Ir 1.93 2.35 14.57", "Al 5.63 5.65 14.60", "Ir 1.95 9.01 14.68", "Al 6.79 1.59 14.74", "Al -0.56 8.30 14.88", "Ir 3.16 4.96 14.88", "Ir 4.39 0.94 15.38", "Al 0.70 4.36 15.41", "Ir 4.37 7.64 15.60", "Al 1.88 0.20 15.82", "Ir 5.57 3.55 16.00", "Al 1.89 6.89 16.05", "Ir 5.57 10.24 16.28", "Al 3.16 2.90 16.56", "Ir -0.54 6.25 16.69", "Al 3.11 9.56 16.84", "Ir 0.65 2.17 17.09", "Al 4.31 5.53 17.12", "Ir 0.66 8.85 17.33", "Al 5.57 1.47 17.55", "Ir 1.88 4.84 17.67", "Al 5.54 8.18 17.83", "Ir 3.10 0.78 18.10", "Al 6.76 4.12 18.18", "Ir 3.09 7.46 18.38", "Al 0.65 0.08 18.54", "Ir 4.32 3.44 18.73", "Al 0.65 6.78 18.89", "Ir 4.32 10.11 19.05", "Al 1.86 2.74 19.25", "Ir 5.52 6.08 19.39", "Al 1.85 9.41 19.56", "Ir 6.74 2.03 19.78", "Al 3.07 5.38 19.91", "Ir -0.59 8.72 20.05", "Al 4.30 1.35 20.30", "Ir 0.64 4.68 20.40", "Al 4.29 8.02 20.59", "Ir 1.84 0.65 20.80", "Al 5.50 3.97 20.93", "Ir 1.83 7.32 21.10", "Al 5.51 10.69 21.34", "Ir 3.06 3.29 21.45", "Al -0.61 6.63 21.63", "Ir 3.06 9.98 21.74", "Al 0.61 2.58 22.01", "Ir 4.26 5.91 22.13", "Al 0.57 9.28 22.29", "Ir 5.48 1.92 22.51", "Al 1.83 5.21 22.71", "Ir 5.50 8.57 22.74", "Al 3.03 1.21 23.06", "Ir 6.68 4.52 23.09", "Al 2.99 7.85 23.27", "Ir 0.59 0.53 23.57", "Ir 0.57 7.19 23.82", "Al 4.29 3.88 23.83", "Al 4.29 10.57 24.03", "Ir 1.76 3.17 24.22", "Al 5.44 6.38 24.40", "Ir 1.78 9.77 24.42", "Ir 2.98 5.80 24.96", "Al 6.70 2.48 24.98", "Al -0.61 9.20 25.11", "Ir 4.22 1.78 25.19", "Al 0.42 5.08 25.22", "Ir 4.23 8.40 25.25"]}, "run_times": ["search for the boundary's low forms, on the learned potential NEP89 (in LAMMPS) and the learned potential PET-MAD, 2 runs: 521 to 1,358 s each on 16 vCPUs (AMD EPYC).", "r²SCAN relaxation of the bulk, in our DFT code (2 atoms): 16 s on 16 vCPUs (AMD EPYC).", "r²SCAN relaxation of one form of the boundary, with single points of it and of the perfect crystal, in our DFT code, 3 runs (148 to 152 atoms): 399 to 451 s each on 32 vCPUs (AMD EPYC, Intel Xeon).", "r²SCAN single points of the bicrystal and the perfect crystal, in our DFT code, 3 runs (148 to 152 atoms): 1,161 to 1,294 s each on 32 vCPUs (AMD EPYC).", "search for the weakest cut, on the learned potential PET-MAD (148 atoms): 75 s on 16 vCPUs (Intel Xeon).", "r²SCAN relaxation and single point of the cleaved cell, in our DFT code, 2 runs (148 atoms): 979 to 1,027 s each on 32 vCPUs (AMD EPYC).", "PBEsol relaxation of the bulk, in our DFT code (2 atoms): 14 s on 16 vCPUs (AMD EPYC).", "PBEsol single points of the bicrystal and the perfect crystal, in our DFT code (148 atoms): 609 s on 32 vCPUs (AMD EPYC).", "PBEsol single point of the cleaved cell, in our DFT code (148 atoms): 281 s on 32 vCPUs (AMD EPYC).", "RPBE relaxation of the bulk, in our DFT code (2 atoms): 12 s on 16 vCPUs (AMD EPYC).", "RPBE single points of the bicrystal and the perfect crystal, in our DFT code (148 atoms): 588 s on 32 vCPUs (AMD EPYC).", "RPBE single point of the cleaved cell, in our DFT code (148 atoms): 395 s on 32 vCPUs (AMD EPYC)."]}